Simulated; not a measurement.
{"material": "Pbcn W₂C(010) on P6₃mc AlN(10-10)", "family": "metals on semiconductors and insulators", "design": {"substrate": "AlN", "film": "W2C", "fit": 1}, "method": "One abrupt interface between two stoichiometric slabs in vacuum, at 0 K, with the film strained to the substrate. Indices are on the axes of each space group's standard setting. Each crystal was relaxed beforehand in r²SCAN+rVV10 in VASP. The learned potential PET-MAD ranked its faces and endings, and with D3 chose the arrangement, and but for magnetic metals and some other magnets set the film's thinning and inner displacements and each slab's far face, which DFT holds as they are. r²SCAN+rVV10 in our DFT code (PAW, 480 eV, dipole correction) relaxed up to 6 Å on each side of the interface, and the same atoms of each slab alone, for up to three pairs of endings. The values are those of the pair with the highest work of separation less the cost of its two cuts, which is the potential's less what the bare slabs gain in DFT. Band edges are those of the unstrained bulk crystals in HSE06, plus any spin–orbit shift from r²SCAN in VASP, lined up by the atoms' potentials in each slab's middle, and followed to the interface along any field there.", "check_against_measurements": {"summary": "The barriers were compared with published measurements on 249 pairs, whatever face was measured and with a pair's two barriers related by its measured gap, and were 0.45 eV off for electrons and 0.53 for holes (root mean square), with the largest misses on wide gaps. Their differences between two substrates under one metal beat predicting none, though for electrons only narrowly without the gaps of over 5 eV, but those between two metals on one substrate didn't: they were 0.44 eV off against 0.38, though 70% of those measured at 0.2 eV or more had the right sign. The works were compared with those of 62 pairs, mostly from liquid drops on ceramics or glass and then raised by 28% (the median by which the solid metals' calculated surface energies exceed their liquids' measured surface tensions), and were 0.76 J/m² too high on average, most of all on nitrides, SiC and diamond, and their differences were worse than predicting none (1.04 against 0.54 J/m²). The dipole is unchecked. Where two metals' barriers were calculated to differ by 0.65 eV or more, the measured difference was typically a third of that, so a ranking of metals is the calculation's, and may not hold in real contacts. The 25 electron barriers that were calculated at 0.6 eV or less, with 1.5 eV or more for holes, were 0.5 eV too low on average. About a fifth of the library was added after this comparison: most of its magnets, ordered alloys and semimetals, every crystal of over 24 atoms, and those with Pr, Nd or a noble gas. Eleven electron barriers with those metals, seven of them Cr's, were then 0.77 eV off, or 0.43 without Cr on BN, which was 2.2 eV too low. Three more were stopped unfinished.", "properties": {"electron barrier": {"bar": "missed, with an error in a change of substrate of 0.63 eV, against a bar of 0.40 and 1.31 for predicting no change", "least_change_taken_as_resolved": "0.65 eV"}, "hole barrier": {"bar": "missed, with an error in a change of substrate of 0.80 eV, against a bar of 0.40 and 1.71 for predicting no change", "least_change_taken_as_resolved": "0.8 eV"}}, "failed": {"a barrier's change between two metals on one substrate": "an error of 0.44 eV, against a bar of 0.40 and 0.38 for predicting no change", "work of separation": "an error in a change of 1.04 J/m², against a bar of 0.45 and 0.54 for predicting no change"}}, "known_limit": "Against measurements of liquid metals on crystals with a gap, this method's works of separation did worse than predicting no change. They are those of ideal, clean faces, and can be many times the measured ones, above all on diamond, SiC and nitrides.", "warnings": ["Nothing tests how far the two crystals would react in time, or whether this interface could be grown. Other faces, endings or oxygen contents can give very different values."], "substrate": {"formula": "AlN", "space_group": "P6_3mc", "lattice_lengths_A": [3.102, 3.102, 4.972], "face": "(10-10)", "cells_in_the_ending": 1, "outer_planes_before_relaxing": "AlN, AlN at 0.9 Å, AlN at 2.7 Å", "on_the_relaxed_bare_face": "each element's outermost atom lies at a depth of 0.0 Å for N and 0.2 Å for Al", "hse06_gap_eV": 5.64, "r2scan_rvv10_gap_without_spin_orbit_coupling_eV": 4.88, "spin_orbit_coupling_included": false, "bare_ionisation_energy_eV": 6.85, "bare_electron_affinity_eV": 1.21}, "film": {"formula": "W2C", "space_group": "Pbcn", "lattice_lengths_A": [4.705, 6.063, 5.194], "face": "(010)", "cells_in_the_ending": 1, "outer_planes_before_relaxing": "W₂C, W₂C at 1.6 Å", "on_the_relaxed_bare_face": "each element's outermost atom lies at a depth of 0.0 Å for C and 0.3 Å for W", "note": "The lattice lengths are the unstrained crystal's, and the bare levels the strained film's.", "bare_work_function_eV": 4.78}, "fit": "2 cells of W₂C(010) on 3 of AlN(10-10), with [001] along [0001], in 46.3 Å² and 132 atoms; the film is strained by −1.1% and −4.3% in the plane and +2.5% along its normal", "values": {"electron_barrier_eV": 2.43, "hole_barrier_eV": 3.22, "work_of_separation_J_per_m2": 3.48, "shortest_distance_across_A": 1.94, "interface_dipole_eV": 1.14}, "standard_errors": {}, "definitions": {"electron_barrier_eV": "The substrate's conduction edge less the Fermi level.", "hole_barrier_eV": "The Fermi level less the substrate's valence edge.", "work_of_separation_J_per_m2": "The energy to part the interface into two relaxed slabs, with the film still strained.", "shortest_distance_across_A": "The shortest distance between an atom of the substrate and one of the film.", "interface_dipole_eV": "How far joining raises the film's levels against the substrate's, from where a common vacuum level puts them."}, "search": ["the learned potential PET-MAD, with D3's dispersion, relaxed 32 placings of 2 pairs of endings, and has a work of separation of 3.67 J/m² for this one", "AlN ends, before relaxing and in one cell of its face, in AlN, AlN at 0.9 Å, AlN at 2.7 Å", "W₂C ends, before relaxing and in one cell of its face, in W₂C, W₂C at 1.6 Å"], "other_endings": ["in the same DFT with W₂C ending in W₂C, W₂C at 1.5 Å, which ranks 0.26 J/m² behind: electron barrier 2.36 eV, hole barrier 3.29 eV, dipole +0.98 eV and work of separation 3.27 J/m², with a bare work function of 4.55 eV for W₂C and C–Al nearest across (its joined cell's furthest atom, of N, moved 0.21 Å)"], "bonding": "shortest distance across 1.94 Å (C–Al, the film's atom first); contacts within 1.17 times their covalent radii and 0.7 Å of both atoms' shortest: C–Al 4.3 per nm² at 1.94–2.11 Å, W–N 10.8 per nm² at 2.06–2.41 Å, W–Al 10.8 per nm² at 2.67–3.06 Å", "structure": {"cell_A": [[0.0, 4.972, 0.0], [-9.305, 0.0, 0.0], [0.0, 0.0, 43.2]], "symbols": "Al N Al N Al N Al N Al N Al N Al N Al N Al N Al N Al N Al N Al N Al N Al N Al N Al N Al N Al N Al N Al N Al N Al N Al N Al N Al N Al N Al N Al N Al N Al N Al N Al N Al N Al N Al N Al N Al N Al N Al N Al N Al N C W W W W C C W W W W C C W W W W C C W W W W C C W W W W C C W W W W C C W W W W C C W W W W C", "substrate_atoms": 84, "positions_from_the_learned_potential_A": [[-3.1, 4.84, 6.86], [-3.1, 3.09, 6.66], [-4.65, 2.5, 7.43], [-4.65, 0.6, 7.49], [-4.65, 4.95, 9.34], [-4.65, 3.06, 9.3], [-6.2, 2.49, 10.19], [-6.2, 0.59, 10.19], [-3.1, 4.96, 11.98], [-3.1, 3.07, 11.98], [-4.65, 2.48, 12.88], [-4.65, 0.58, 12.88], [-4.65, 4.96, 14.67], [-4.65, 3.07, 14.67], [-6.2, 2.48, 15.57], [-6.2, 0.58, 15.57], [-3.1, 4.96, 17.36], [-3.1, 3.07, 17.36], [-4.65, 2.48, 18.25], [-4.65, 0.58, 18.25], [-4.66, 4.96, 20.02], [-4.66, 3.07, 20.02], [-6.18, 2.45, 20.92], [-6.2, 0.56, 20.98], [-3.13, 0.03, 22.72], [-3.14, 3.12, 22.62], [-4.58, 2.49, 23.68], [-4.7, 0.56, 23.8], [-0.0, 4.84, 6.86], [-0.0, 3.09, 6.66], [-1.55, 2.5, 7.43], [-1.55, 0.6, 7.49], [-1.55, 4.95, 9.34], [-1.55, 3.06, 9.3], [-3.1, 2.49, 10.19], [-3.1, 0.59, 10.19], [-0.0, 4.96, 11.98], [-0.0, 3.07, 11.98], [-1.55, 2.48, 12.88], [-1.55, 0.58, 12.88], [-1.55, 4.96, 14.67], [-1.55, 3.07, 14.67], [-3.1, 2.48, 15.57], [-3.1, 0.58, 15.57], [-0.0, 4.96, 17.36], [-0.0, 3.07, 17.36], [-1.55, 2.48, 18.25], [-1.55, 0.58, 18.25], [-1.55, 0.0, 20.04], [-1.54, 3.08, 20.05], [-3.11, 2.49, 20.87], [-3.12, 0.6, 20.94], [-9.3, 0.01, 22.74], [-0.0, 3.09, 22.77], [-1.63, 2.58, 23.54], [-1.55, 0.69, 23.52], [-6.21, 4.84, 6.86], [-6.2, 3.09, 6.66], [-7.75, 2.5, 7.43], [-7.76, 0.6, 7.49], [-7.76, 4.95, 9.34], [-7.76, 3.06, 9.3], [-0.0, 2.49, 10.19], [-0.0, 0.59, 10.19], [-6.2, 4.96, 11.98], [-6.2, 3.07, 11.98], [-7.75, 2.48, 12.88], [-7.75, 0.58, 12.88], [-7.75, 4.96, 14.67], [-7.75, 3.07, 14.67], [-9.3, 2.48, 15.57], [-9.3, 0.58, 15.57], [-6.2, 4.96, 17.36], [-6.2, 3.07, 17.36], [-7.75, 2.48, 18.25], [-7.75, 0.58, 18.25], [-7.75, 4.96, 20.04], [-7.75, 3.06, 20.06], [-0.0, 2.48, 20.92], [-9.29, 0.59, 20.96], [-6.18, 4.88, 22.74], [-6.15, 3.01, 22.72], [-7.73, 2.42, 23.55], [-7.71, 0.49, 23.73], [-2.77, 0.18, 36.54], [-1.75, 3.5, 36.23], [-3.79, 1.83, 36.23], [-1.64, 1.0, 34.82], [-3.9, 4.33, 34.82], [-0.44, 2.67, 34.81], [-0.44, 0.18, 33.29], [-3.9, 1.85, 33.26], [-1.64, 3.48, 33.26], [-3.97, 4.33, 31.72], [-1.57, 1.0, 31.72], [-2.77, 2.67, 31.68], [-2.77, 0.17, 30.2], [-1.58, 3.48, 30.15], [-3.96, 1.84, 30.15], [-1.62, 0.98, 28.64], [-3.9, 4.33, 28.62], [-0.46, 2.67, 28.59], [-0.44, 0.16, 27.08], [-3.88, 1.85, 27.08], [-1.62, 3.43, 26.98], [-3.9, 4.32, 25.63], [-1.7, 0.87, 25.58], [-2.82, 2.6, 25.34], [-7.42, 0.18, 36.54], [-6.4, 3.5, 36.23], [-8.44, 1.83, 36.23], [-6.29, 1.0, 34.82], [-8.55, 4.33, 34.82], [-5.1, 2.67, 34.81], [-5.1, 0.18, 33.29], [-8.56, 1.85, 33.26], [-6.29, 3.48, 33.26], [-8.62, 4.33, 31.72], [-6.22, 1.0, 31.72], [-7.42, 2.67, 31.68], [-7.42, 0.18, 30.2], [-6.22, 3.48, 30.15], [-8.61, 1.85, 30.16], [-6.28, 0.99, 28.62], [-8.56, 4.34, 28.63], [-5.09, 2.67, 28.6], [-5.11, 0.19, 27.08], [-8.56, 1.87, 27.07], [-6.3, 3.45, 27.06], [-8.43, 4.4, 25.63], [-6.29, 0.98, 25.54], [-7.41, 2.67, 25.45]], "relaxed_positions_A": [[-3.1, 4.84, 6.86], [-3.1, 3.09, 6.66], [-4.65, 2.5, 7.43], [-4.65, 0.6, 7.49], [-4.65, 4.95, 9.34], [-4.65, 3.06, 9.3], [-6.2, 2.49, 10.19], [-6.2, 0.59, 10.19], [-3.1, 4.96, 11.98], [-3.1, 3.07, 11.98], [-4.65, 2.48, 12.88], [-4.65, 0.58, 12.88], [-4.65, 4.96, 14.67], [-4.65, 3.07, 14.67], [-6.2, 2.48, 15.57], [-6.2, 0.58, 15.57], [-3.1, 4.96, 17.36], [-3.1, 3.07, 17.36], [-4.65, 2.48, 18.25], [-4.65, 0.58, 18.25], [-4.66, 4.96, 20.04], [-4.66, 3.07, 20.02], [-6.19, 2.46, 20.93], [-6.2, 0.56, 20.97], [-3.14, 0.06, 22.77], [-3.14, 3.15, 22.62], [-4.6, 2.53, 23.71], [-4.71, 0.57, 23.81], [-0.0, 4.84, 6.86], [-0.0, 3.09, 6.66], [-1.55, 2.5, 7.43], [-1.55, 0.6, 7.49], [-1.55, 4.95, 9.34], [-1.55, 3.06, 9.3], [-3.1, 2.49, 10.19], [-3.1, 0.59, 10.19], [0.0, 4.96, 11.98], [0.0, 3.07, 11.98], [-1.55, 2.48, 12.88], [-1.55, 0.58, 12.88], [-1.55, 4.96, 14.67], [-1.55, 3.07, 14.67], [-3.1, 2.48, 15.57], [-3.1, 0.58, 15.57], [0.0, 4.96, 17.36], [0.0, 3.07, 17.36], [-1.55, 2.48, 18.25], [-1.55, 0.58, 18.25], [-1.55, 0.01, 20.07], [-1.54, 3.08, 20.03], [-3.11, 2.5, 20.89], [-3.12, 0.61, 20.95], [-9.28, 0.01, 22.78], [-0.01, 3.09, 22.76], [-1.65, 2.62, 23.59], [-1.53, 0.73, 23.5], [-6.21, 4.84, 6.86], [-6.2, 3.09, 6.66], [-7.75, 2.5, 7.43], [-7.76, 0.6, 7.49], [-7.76, 4.95, 9.34], [-7.76, 3.06, 9.3], [-0.0, 2.49, 10.19], [-0.0, 0.59, 10.19], [-6.2, 4.96, 11.98], [-6.2, 3.07, 11.98], [-7.75, 2.48, 12.88], [-7.75, 0.58, 12.88], [-7.75, 4.96, 14.67], [-7.75, 3.07, 14.67], [-9.3, 2.48, 15.57], [-9.3, 0.58, 15.57], [-6.2, 4.96, 17.36], [-6.2, 3.07, 17.36], [-7.75, 2.48, 18.25], [-7.75, 0.58, 18.25], [-7.75, 4.96, 20.05], [-7.75, 3.06, 20.05], [-0.01, 2.49, 20.95], [-9.29, 0.59, 20.97], [-6.18, 4.89, 22.76], [-6.17, 3.02, 22.7], [-7.74, 2.42, 23.57], [-7.7, 0.49, 23.73], [-2.73, 0.15, 36.56], [-1.71, 3.47, 36.26], [-3.75, 1.8, 36.26], [-1.6, 0.97, 34.85], [-3.86, 4.3, 34.84], [-0.4, 2.64, 34.84], [-0.4, 0.15, 33.32], [-3.86, 1.82, 33.29], [-1.6, 3.46, 33.29], [-3.93, 4.31, 31.75], [-1.53, 0.97, 31.75], [-2.73, 2.64, 31.71], [-2.73, 0.14, 30.22], [-1.54, 3.46, 30.21], [-3.92, 1.8, 30.19], [-1.59, 0.95, 28.64], [-3.87, 4.3, 28.62], [-0.42, 2.63, 28.65], [-0.42, 0.14, 27.08], [-3.8, 1.81, 27.16], [-1.56, 3.42, 27.08], [-3.84, 4.26, 25.65], [-1.68, 0.82, 25.55], [-2.78, 2.54, 25.37], [-7.38, 0.15, 36.56], [-6.36, 3.47, 36.26], [-8.4, 1.8, 36.26], [-6.25, 0.97, 34.85], [-8.51, 4.3, 34.84], [-5.06, 2.64, 34.84], [-5.06, 0.15, 33.32], [-8.52, 1.82, 33.29], [-6.25, 3.46, 33.29], [-8.58, 4.31, 31.75], [-6.18, 0.97, 31.75], [-7.38, 2.64, 31.71], [-7.38, 0.15, 30.21], [-6.18, 3.47, 30.21], [-8.56, 1.81, 30.2], [-6.25, 0.98, 28.61], [-8.51, 4.29, 28.62], [-5.07, 2.64, 28.62], [-5.06, 0.18, 27.07], [-8.52, 1.83, 27.13], [-6.26, 3.45, 27.05], [-8.38, 4.4, 25.7], [-6.21, 0.99, 25.55], [-7.38, 2.66, 25.46]], "largest_force_eV_per_A": 0.046}, "run_times": ["structure search with the learned potential PET-MAD and D3 (132 atoms): 226 s on 16 vCPUs (AMD EPYC).", "r²SCAN+rVV10 potentials and edges of a bulk crystal in our DFT code (4 atoms): 4 s on 16 vCPUs (AMD EPYC).", "HSE06 band edges of a bulk crystal in our DFT code (4 atoms): 8 s on 16 vCPUs (Intel Xeon).", "r²SCAN+rVV10 relaxation of a slab in our DFT code, 5 runs (48 to 132 atoms): 55 to 638 s each on 16 vCPUs (AMD EPYC, Intel Xeon).", "r²SCAN+rVV10 single point of a slab in our DFT code, 5 runs (48 to 132 atoms): 69 to 394 s each on 16 vCPUs (Intel Xeon)."]}